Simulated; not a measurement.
{"material": "amorphous Si₅₇La₄₃ oxynitride with 12% N", "family": "silicate, aluminate and oxynitride glasses", "design": {"Al": 0, "Mg": 0, "Sr": 0, "La": 43, "Y": 0, "Sc": 0, "Ta": 0, "Ti": 0, "nitrogen": 12}, "nominal_atomic_percent": {"Si": 21.24, "La": 16.02, "O": 55.21, "N": 7.53}, "method": "One small cell of this glass, which a learned potential quenched from the melt. r²SCAN in the DFT code relaxed the atoms without spin, in a cell whose volume the potential had set, and HSE06 was run on the result. A gap lies between a cell's highest filled and lowest empty levels at Γ, so tail and defect states count. The formation energy is from the elements' crystals and O₂ and N₂ molecules, with no correction. The quench is many orders of magnitude faster than any real melt's, and the glass has no hydrogen or pores, so a deposited film may be denser or lighter. This composition may crystallise, unmix or lose nitrogen when it is really melted.", "check_against_measurements": "None of these values has been checked against measurements.", "atoms_in_the_cell": {"La": 12, "N": 6, "O": 43, "Si": 17}, "shows_crystalline_order": false, "formation_energy_ev_per_atom": -3.036, "r2scan_gap_ev": 3.796, "hse06_gap_ev": 4.858, "relaxation": {"converged": true, "steps": 6, "energy_change_ev": -0.093, "largest_force_left_ev_per_angstrom": 0.053}, "structure_from_the_learned_potential": {"cubic_cell_side_angstrom": 10.397, "positions_angstrom": {"La": [[9.138, 6.388, 6.515], [7.01, 2.799, 6.323], [1.49, 8.278, 4.4], [6.656, 9.692, 9.167], [9.392, 2.371, 1.625], [10.005, 6.257, 1.102], [2.707, 2.072, 0.975], [7.948, 8.958, 2.364], [3.61, 0.733, 6.874], [5.319, 6.184, 6.9], [0.718, 3.007, 7.263], [5.947, 6.045, 0.763]], "N": [[6.207, 7.012, 3.373], [3.641, 7.915, 0.595], [3.936, 3.108, 2.83], [2.362, 7.699, 8.466], [7.048, 5.232, 5.537], [4.71, 3.697, 10.224]], "O": [[6.202, 1.502, 9.372], [5.959, 0.304, 6.834], [10.127, 8.797, 1.33], [10.378, 9.044, 9.151], [4.565, 5.17, 4.507], [7.281, 8.394, 6.869], [8.632, 0.946, 3.235], [4.41, 7.868, 5.506], [0.071, 1.32, 5.191], [3.659, 0.204, 1.29], [10.285, 6.472, 4.334], [8.794, 3.055, 8.02], [1.557, 7.127, 2.277], [0.478, 0.898, 0.354], [8.212, 0.357, 5.809], [1.934, 5.886, 0.007], [1.255, 1.937, 2.947], [2.864, 2.558, 8.544], [5.175, 7.275, 9.011], [6.121, 2.245, 4.337], [2.355, 0.054, 4.651], [6.214, 2.135, 1.598], [9.84, 4.153, 10.217], [0.72, 5.445, 7.965], [7.916, 6.997, 1.003], [6.414, 4.388, 2.828], [10.078, 4.411, 2.7], [0.431, 8.105, 6.668], [5.919, 9.137, 1.094], [3.326, 5.175, 8.312], [2.297, 2.412, 5.609], [9.73, 9.251, 4.236], [7.404, 3.674, 10.356], [4.233, 9.674, 8.866], [1.994, 4.872, 4.0], [6.353, 9.393, 4.489], [8.467, 10.352, 0.187], [4.135, 8.747, 3.091], [5.101, 3.626, 7.429], [3.675, 5.65, 2.065], [8.041, 5.542, 8.577], [10.215, 4.204, 5.478], [1.669, 10.287, 7.584]], "Si": [[1.592, 1.477, 4.462], [6.935, 9.716, 5.998], [5.606, 2.874, 2.96], [0.337, 4.916, 4.113], [2.696, 6.692, 1.266], [9.31, 0.356, 4.582], [6.222, 5.479, 4.089], [3.478, 4.607, 3.392], [5.247, 8.163, 4.15], [6.055, 2.684, 0.034], [1.986, 6.043, 8.726], [4.045, 3.69, 8.673], [4.351, 9.199, 1.524], [3.812, 8.188, 9.278], [10.054, 9.893, 0.134], [8.542, 4.145, 9.221], [1.098, 8.839, 7.947]]}}, "structure_relaxed_by_dft": {"cubic_cell_side_angstrom": 10.397, "positions_angstrom": {"La": [[9.12, 6.402, 6.529], [7.006, 2.781, 6.296], [1.499, 8.282, 4.398], [6.645, 9.726, 9.149], [9.395, 2.359, 1.62], [10.011, 6.253, 1.087], [2.688, 2.072, 0.979], [7.958, 8.979, 2.36], [3.615, 0.736, 6.856], [5.282, 6.172, 6.906], [0.709, 3.01, 7.259], [5.94, 6.076, 0.804]], "N": [[6.198, 6.996, 3.369], [3.632, 7.926, 0.595], [3.927, 3.116, 2.837], [2.391, 7.692, 8.462], [7.034, 5.219, 5.557], [4.709, 3.697, 10.2]], "O": [[6.221, 1.534, 9.328], [5.957, 0.274, 6.834], [10.129, 8.789, 1.339], [0.002, 9.027, 9.158], [4.568, 5.166, 4.526], [7.292, 8.379, 6.841], [8.655, 0.926, 3.242], [4.394, 7.863, 5.495], [0.077, 1.304, 5.211], [3.672, 0.205, 1.285], [10.255, 6.473, 4.329], [8.788, 3.127, 7.993], [1.55, 7.117, 2.277], [0.487, 0.883, 0.345], [8.204, 0.345, 5.804], [1.958, 5.884, 0.014], [1.218, 1.954, 2.955], [2.841, 2.559, 8.543], [5.199, 7.31, 9.016], [6.11, 2.22, 4.308], [2.358, 0.072, 4.632], [6.185, 2.136, 1.571], [9.849, 4.138, 10.225], [0.724, 5.441, 8.007], [7.924, 6.981, 1.05], [6.406, 4.384, 2.826], [10.077, 4.409, 2.703], [0.448, 8.09, 6.677], [5.918, 9.131, 1.074], [3.331, 5.159, 8.295], [2.287, 2.432, 5.605], [9.734, 9.235, 4.25], [7.414, 3.674, 10.349], [4.221, 9.703, 8.878], [1.983, 4.882, 4.009], [6.347, 9.378, 4.484], [8.478, 10.338, 0.191], [4.138, 8.752, 3.087], [5.086, 3.585, 7.404], [3.673, 5.662, 2.09], [8.068, 5.598, 8.636], [10.204, 4.211, 5.478], [1.685, 10.28, 7.585]], "Si": [[1.589, 1.492, 4.46], [6.931, 9.702, 5.984], [5.595, 2.87, 2.941], [0.325, 4.926, 4.113], [2.701, 6.697, 1.282], [9.32, 0.345, 4.596], [6.22, 5.464, 4.099], [3.474, 4.609, 3.418], [5.24, 8.15, 4.146], [6.059, 2.696, 0.01], [2.009, 6.037, 8.733], [4.04, 3.668, 8.654], [4.36, 9.202, 1.525], [3.829, 8.205, 9.278], [10.063, 9.88, 0.144], [8.555, 4.175, 9.225], [1.115, 8.831, 7.948]]}}, "run_times": ["a learned potential's quench at 7 K/ps in LAMMPS, 4 melts to a run, 4 runs (400 atoms): 4,101 to 4,192 s each on 4 vCPUs (AMD EPYC).", "a learned potential's quench of 6 small cells in LAMMPS (78 atoms): 167 s on 4 vCPUs (AMD EPYC).", "r²SCAN relaxation, 6 runs (78 to 83 atoms): 25 to 54 s each on 16 vCPUs (AMD EPYC, Intel Xeon).", "r²SCAN single point, 6 runs (78 to 83 atoms): 7 to 11 s each on 16 vCPUs (AMD EPYC, Intel Xeon).", "HSE06 single point, 6 runs (78 to 83 atoms): 14 to 46 s each on 16 vCPUs (AMD EPYC, Intel Xeon)."]}